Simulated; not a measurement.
{"formula": "Cu6GaO8Br", "space_group": "Fm-3m", "property": "Bader charges", "method": {"name": "r²SCAN, with Bader's analysis of the density", "program": "our DFT code", "known_error": "In our tests on over 100 crystals, our DFT code's and VASP's mean charges of an element differed by 0.01 e in the median, and by about 0.3 e at most, in perchlorates, where our DFT code's match a calculation with all the electrons."}, "notes": ["Sites are numbered by element in the order of the structure's list, and are given only where an element's atoms differ by 0.05 e or more.", "A range is over the atoms of one site, which the magnetic order or its distortion makes unlike.", "A Bader charge is not an oxidation state: in a salt it's usually smaller, and in an alloy it also counts how the atoms share the space.", "Our own script averages the atoms' charges, and gives any maximum of the density on a bond between two like atoms of a non-metal or metalloid to those atoms.", "The remaining notes are on the crystal's structure and ground state.", "r²SCAN can choose the wrong magnetic order, or give one to a crystal that really has none."], "caution": "The crystal's structure or ground state is in some doubt; see the notes after the results.", "structure": {"cell": {"a": 8.995}, "sites": [["Cu", "24d", 0, 0.25, 0.25], ["Ga", "4a", 0, 0, 0], ["Br", "4b", 0.5, 0.5, 0.5], ["O", "32f", 0.1388, 0.1388, 0.1388]], "relaxed_in": "r²SCAN", "starting_structure": "a guess, made by putting other elements into a structure that a learned potential had relaxed, and scaling its cell"}, "values": {"mean_charges_e": {"Cu": 1.2, "Ga": 1.97, "Br": -0.69, "O": -1.06}, "charges_of_unlike_sites_e": {"Cu": {"from": 1.16, "to": 1.24}, "O": {"from": -1.08, "to": -1.03}}, "mean_basin_volumes_Å3": {"Cu": 9.9, "Ga": 7.7, "Br": 29.4, "O": 10.6}}, "ground_state": {"method": "r²SCAN", "program": "our DFT code", "energy_above_hull_meV_per_atom": 0, "magnetic_order": "antiferromagnetic", "kind_of_order_is_decided_in_this_method": false}, "notes_on_the_results": {"notes": ["The remaining notes are on the crystal's structure and ground state.", "In its magnetic order, a distortion strains the crystal by up to 1.3% and shifts atoms by up to 0.08 Å, which is averaged out in the structure that is given.", "Without a U, the gap in r²SCAN of a compound with moments on an open d shell can be several times too narrow."]}, "run_times": {"this_property": ["Our DFT code, r²SCAN single point with Bader charges (32 atoms, 256 k-points, spin-polarised): 4.9 min on 16 vCPUs (Intel Xeon)."]}}